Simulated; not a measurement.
{"series": "Adsorption of the β-diketones on amorphous SiO₂ with 2.1 OSiMe₃ and 2.1 OH per nm²", "what_changes": "the end groups", "about": "These values are gathered from the members' own records, and the series may have further members that aren't given here. A pair of members is compared in the methods that have both. The methods disagree on it if two put it in opposite orders, each by more than any stated margin, and it's otherwise too close to tell if one is within that margin. Signs are counted likewise. A percentage is null where the mean size is within the margin. Agreement between methods doesn't show that they're right.", "quantities": [{"quantity": "adsorption energy, in eV", "methods_and_checks": ["Plane-wave PAW DFT, with one adsorbate in a periodic slab's cell. A learned potential proposed the poses, r²SCAN+rVV10 relaxed the best, and the other functionals took its lowest structure, which they relaxed again on metals and left as it was elsewhere, so another form may be lower in them. Each value is for the lowest structure found in which the adsorbate stays whole, counted from the clean slab and the free adsorbate, and is negative for binding. A member that reacted in every start, or in effect in its lowest structure, is missing. Reactions weren't searched for and no barrier was calculated, so a member with no remark on a lower product may be only metastable too. Members can also differ in their cell, as each one's coverage shows, and unlike surfaces in their slab's thickness and in how fully they're ended."], "members": [{"member": "Hacac", "note": "0.7 per nm²; hydrogen-bonded, reaching below the outermost atoms; counted from a metastable form of the clean slab; the search also met a lower product of a reaction, at -1.07 eV in r²SCAN+rVV10; its class is unchecked against measurements", "r²SCAN+rVV10": -0.74, "rev-vdW-DF2": -0.66, "RPBE-D3": -0.66, "HSE06-D3": -0.75, "ωB97M-V": -0.78}, {"member": "Hhfac", "note": "0.7 per nm²; no bond to the surface, reaching below the outermost atoms; counted from a metastable form of the clean slab; its class is unchecked against measurements", "r²SCAN+rVV10": -0.68, "rev-vdW-DF2": -0.52, "RPBE-D3": -0.43, "HSE06-D3": -0.51, "ωB97M-V": -0.71}, {"member": "Hthd", "note": "0.7 per nm²; hydrogen-bonded, reaching below the outermost atoms; counted from a metastable form of the clean slab; the search also met a lower product of a reaction, at -1.12 eV in r²SCAN+rVV10; its class is unchecked against measurements; its own record has a doubt", "r²SCAN+rVV10": -0.89, "rev-vdW-DF2": -0.77, "RPBE-D3": -0.8, "HSE06-D3": -0.9, "ωB97M-V": -1.01}], "agreement": {"margin": 0.05, "all methods": {"on_each_member's_sign": {"agree": 3, "disagree": 0}, "on_each_pair's_order": {"agree": 3, "disagree": 0}}, "rev-vdW-DF2 against r²SCAN+rVV10": {"on_each_member's_sign": {"agree": 3, "disagree": 0}, "on_each_pair's_order": {"agree": 3, "disagree": 0}, "mean_difference": 0.12, "mean_absolute_difference_as_percent_of_the_mean_size": 15.6, "mean_absolute_difference_in_changes_between_members_as_percent_of_their_mean_size": 38.1}, "RPBE-D3 against r²SCAN+rVV10": {"on_each_member's_sign": {"agree": 3, "disagree": 0}, "on_each_pair's_order": {"agree": 3, "disagree": 0}, "mean_difference": 0.14, "mean_absolute_difference_as_percent_of_the_mean_size": 18.2, "mean_absolute_difference_in_changes_between_members_as_percent_of_their_mean_size": 81.0}, "HSE06-D3 against r²SCAN+rVV10": {"on_each_member's_sign": {"agree": 3, "disagree": 0}, "on_each_pair's_order": {"agree": 3, "disagree": 0}, "mean_difference": 0.05, "mean_absolute_difference_as_percent_of_the_mean_size": 8.2, "mean_absolute_difference_in_changes_between_members_as_percent_of_their_mean_size": 85.7}, "ωB97M-V against r²SCAN+rVV10": {"on_each_member's_sign": {"agree": 3, "disagree": 0}, "on_each_pair's_order": {"agree": 3, "disagree": 0}, "mean_difference": -0.0633, "mean_absolute_difference_as_percent_of_the_mean_size": 8.2, "mean_absolute_difference_in_changes_between_members_as_percent_of_their_mean_size": 42.9}}}]}